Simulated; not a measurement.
{"series": "Wet etching of Si(OH)₃–OH by H₃PO₄", "what_changes": "the number of explicit waters", "about": "These values are gathered from the members' own records, and the series may have further members that aren't given here. A pair of members is compared in the methods that have both. The methods disagree on it if two put it in opposite orders, each by more than any stated margin, and it's otherwise too close to tell if one is within that margin. Signs are counted likewise. A percentage is null where the mean size is within the margin. Agreement between methods doesn't show that they're right.", "quantities": [{"quantity": "the free-energy barrier at 25 °C, in kJ/mol, as the largest rise from the separate reactants, their complex or an intermediate", "methods_and_checks": ["Each cluster is a free molecule, whose name gives the bond that breaks after a dash, or as atoms 1 and 2 of its SMILES, and one step's rate isn't a film's etch rate. The functionals' values are def2-TZVPD single points by PySCF 2.15.1, in SMD water unless another continuum is named, on B3LYP-D4's structures, which a learned potential proposed, and with B3LYP-D4's vibrations. Any CCSD(T) is Psi4 1.11's DLPNO, with MP2's correction to the basis limit and ωB97M-V's solvation. The separate reactants are the cluster alone, and the etchant with its waters, each at 1 mol/L but for water, which is pure. Every method's barrier is along the path whose top is the lowest found by ωB97M-V, though it may start from a minimum beside that path, and every method's highest free energy is on that same path, which needn't be the lowest by the other methods. These calculations missed their check against measurements. ωB97M-V's barriers are 13 kJ/mol (17%) off on average for molecules in water, and order 49 of 53 clearly different pairs rightly, but its differences are about as far off as the measured ones are large. Against films' etch rates it's 27 kJ/mol (30%) off for Si, Ge and their compounds, and 44 (54%) too low for metals' oxides. It orders only 24 of 35 clear pairs of films rightly, and wrongly makes nitride faster than silica in dilute HF, and Ge slower than Si in H₂O₂."], "members": [{"member": "no further water molecules", "note": "Associative.", "ωB97M-V": 60.1, "PBE0-D3(BJ)": 55.8, "r²SCAN-D4": 52.4, "LC-ωPBE-D3(BJ)": 56.3, "CCSD(T)": 65.1, "ωB97M-V in C-PCM": 59.6}, {"member": "1 further water molecule", "note": "Associative.", "ωB97M-V": 56.3, "PBE0-D3(BJ)": 51.4, "r²SCAN-D4": 46.9, "LC-ωPBE-D3(BJ)": 53.3, "CCSD(T)": 61.5, "ωB97M-V in C-PCM": 55.6}, {"member": "2 further water molecules", "note": "Associative.", "ωB97M-V": 59.7, "PBE0-D3(BJ)": 53.7, "r²SCAN-D4": 48.1, "LC-ωPBE-D3(BJ)": 56.7, "CCSD(T)": 65.5, "ωB97M-V in C-PCM": 56.0}, {"member": "3 further water molecules", "note": "Associative.", "ωB97M-V": 62.3, "PBE0-D3(BJ)": 56.8, "r²SCAN-D4": 52.1, "LC-ωPBE-D3(BJ)": 59.8, "CCSD(T)": 68.3, "ωB97M-V in C-PCM": 61.5}, {"member": "4 further water molecules", "note": "Associative.", "ωB97M-V": 67.5, "PBE0-D3(BJ)": 64.0, "r²SCAN-D4": 58.5, "LC-ωPBE-D3(BJ)": 66.7, "ωB97M-V in C-PCM": 67.5}, {"member": "6 further water molecules", "note": "Associative.", "ωB97M-V": 66.2, "PBE0-D3(BJ)": 64.0, "r²SCAN-D4": 58.9, "LC-ωPBE-D3(BJ)": 65.6, "ωB97M-V in C-PCM": 71.3}], "agreement": {"margin": 4.0, "all methods": {"on_each_member's_sign": {"agree": 6, "disagree": 0}, "on_each_pair's_order": {"agree": 8, "disagree": 0, "too_close_to_tell": 7}}, "PBE0-D3(BJ) against ωB97M-V": {"on_each_member's_sign": {"agree": 6, "disagree": 0}, "on_each_pair's_order": {"agree": 8, "disagree": 0, "too_close_to_tell": 7}, "mean_difference": -4.4, "mean_absolute_difference_as_percent_of_the_mean_size": 7.1, "mean_absolute_difference_in_changes_between_members_as_percent_of_their_mean_size": 32.9}, "r²SCAN-D4 against ωB97M-V": {"on_each_member's_sign": {"agree": 6, "disagree": 0}, "on_each_pair's_order": {"agree": 8, "disagree": 0, "too_close_to_tell": 7}, "mean_difference": -9.2, "mean_absolute_difference_as_percent_of_the_mean_size": 14.8, "mean_absolute_difference_in_changes_between_members_as_percent_of_their_mean_size": 37.8}, "LC-ωPBE-D3(BJ) against ωB97M-V": {"on_each_member's_sign": {"agree": 6, "disagree": 0}, "on_each_pair's_order": {"agree": 8, "disagree": 0, "too_close_to_tell": 7}, "mean_difference": -2.28, "mean_absolute_difference_as_percent_of_the_mean_size": 3.7, "mean_absolute_difference_in_changes_between_members_as_percent_of_their_mean_size": 29.7}, "ωB97M-V in C-PCM against ωB97M-V": {"on_each_member's_sign": {"agree": 6, "disagree": 0}, "on_each_pair's_order": {"agree": 8, "disagree": 0, "too_close_to_tell": 7}, "mean_difference": -0.1, "mean_absolute_difference_as_percent_of_the_mean_size": 2.9, "mean_absolute_difference_in_changes_between_members_as_percent_of_their_mean_size": 60.0}, "CCSD(T) against ωB97M-V": {"on_each_member's_sign": {"agree": 4, "disagree": 0}, "on_each_pair's_order": {"agree": 1, "disagree": 0, "too_close_to_tell": 5}, "mean_difference": 5.5, "mean_absolute_difference_as_percent_of_the_mean_size": 9.2, "mean_absolute_difference_in_changes_between_members_as_percent_of_their_mean_size": null}}}, {"quantity": "the path's highest free energy above the separate reactants at 25 °C, in kJ/mol", "methods_and_checks": ["Each cluster is a free molecule, whose name gives the bond that breaks after a dash, or as atoms 1 and 2 of its SMILES, and one step's rate isn't a film's etch rate. The functionals' values are def2-TZVPD single points by PySCF 2.15.1, in SMD water unless another continuum is named, on B3LYP-D4's structures, which a learned potential proposed, and with B3LYP-D4's vibrations. Any CCSD(T) is Psi4 1.11's DLPNO, with MP2's correction to the basis limit and ωB97M-V's solvation. The separate reactants are the cluster alone, and the etchant with its waters, each at 1 mol/L but for water, which is pure. Every method's barrier is along the path whose top is the lowest found by ωB97M-V, though it may start from a minimum beside that path, and every method's highest free energy is on that same path, which needn't be the lowest by the other methods. These calculations missed their check against measurements. ωB97M-V's barriers are 13 kJ/mol (17%) off on average for molecules in water, and order 49 of 53 clearly different pairs rightly, but its differences are about as far off as the measured ones are large. Against films' etch rates it's 27 kJ/mol (30%) off for Si, Ge and their compounds, and 44 (54%) too low for metals' oxides. It orders only 24 of 35 clear pairs of films rightly, and wrongly makes nitride faster than silica in dilute HF, and Ge slower than Si in H₂O₂."], "members": [{"member": "no further water molecules", "ωB97M-V": 60.1, "PBE0-D3(BJ)": 55.8, "r²SCAN-D4": 52.4, "LC-ωPBE-D3(BJ)": 56.3, "CCSD(T)": 65.1, "ωB97M-V in C-PCM": 59.6}, {"member": "1 further water molecule", "ωB97M-V": 56.3, "PBE0-D3(BJ)": 51.4, "r²SCAN-D4": 46.9, "LC-ωPBE-D3(BJ)": 53.3, "CCSD(T)": 61.5, "ωB97M-V in C-PCM": 55.6}, {"member": "2 further water molecules", "ωB97M-V": 59.7, "PBE0-D3(BJ)": 53.7, "r²SCAN-D4": 48.1, "LC-ωPBE-D3(BJ)": 56.7, "CCSD(T)": 65.5, "ωB97M-V in C-PCM": 56.0}, {"member": "3 further water molecules", "ωB97M-V": 62.3, "PBE0-D3(BJ)": 56.8, "r²SCAN-D4": 52.1, "LC-ωPBE-D3(BJ)": 59.8, "CCSD(T)": 68.3, "ωB97M-V in C-PCM": 61.5}, {"member": "4 further water molecules", "ωB97M-V": 67.5, "PBE0-D3(BJ)": 64.0, "r²SCAN-D4": 58.5, "LC-ωPBE-D3(BJ)": 66.7, "ωB97M-V in C-PCM": 67.5}, {"member": "6 further water molecules", "ωB97M-V": 66.2, "PBE0-D3(BJ)": 64.0, "r²SCAN-D4": 58.9, "LC-ωPBE-D3(BJ)": 65.6, "ωB97M-V in C-PCM": 71.3}], "agreement": {"margin": 4.0, "all methods": {"on_each_member's_sign": {"agree": 6, "disagree": 0}, "on_each_pair's_order": {"agree": 8, "disagree": 0, "too_close_to_tell": 7}}, "PBE0-D3(BJ) against ωB97M-V": {"on_each_member's_sign": {"agree": 6, "disagree": 0}, "on_each_pair's_order": {"agree": 8, "disagree": 0, "too_close_to_tell": 7}, "mean_difference": -4.4, "mean_absolute_difference_as_percent_of_the_mean_size": 7.1, "mean_absolute_difference_in_changes_between_members_as_percent_of_their_mean_size": 32.9}, "r²SCAN-D4 against ωB97M-V": {"on_each_member's_sign": {"agree": 6, "disagree": 0}, "on_each_pair's_order": {"agree": 8, "disagree": 0, "too_close_to_tell": 7}, "mean_difference": -9.2, "mean_absolute_difference_as_percent_of_the_mean_size": 14.8, "mean_absolute_difference_in_changes_between_members_as_percent_of_their_mean_size": 37.8}, "LC-ωPBE-D3(BJ) against ωB97M-V": {"on_each_member's_sign": {"agree": 6, "disagree": 0}, "on_each_pair's_order": {"agree": 8, "disagree": 0, "too_close_to_tell": 7}, "mean_difference": -2.28, "mean_absolute_difference_as_percent_of_the_mean_size": 3.7, "mean_absolute_difference_in_changes_between_members_as_percent_of_their_mean_size": 29.7}, "ωB97M-V in C-PCM against ωB97M-V": {"on_each_member's_sign": {"agree": 6, "disagree": 0}, "on_each_pair's_order": {"agree": 8, "disagree": 0, "too_close_to_tell": 7}, "mean_difference": -0.1, "mean_absolute_difference_as_percent_of_the_mean_size": 2.9, "mean_absolute_difference_in_changes_between_members_as_percent_of_their_mean_size": 60.0}, "CCSD(T) against ωB97M-V": {"on_each_member's_sign": {"agree": 4, "disagree": 0}, "on_each_pair's_order": {"agree": 1, "disagree": 0, "too_close_to_tell": 5}, "mean_difference": 5.5, "mean_absolute_difference_as_percent_of_the_mean_size": 9.2, "mean_absolute_difference_in_changes_between_members_as_percent_of_their_mean_size": null}}}]}